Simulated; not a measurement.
{"series": "Wet etching by H₂O₂ with NH₃, as an oxidant, with 3 further water molecules: Si–H, with H or OH on the centre", "what_changes": "the number of OH groups on the centre", "about": "These values are gathered from the members' own records, and the series may have further members that aren't given here. A pair of members is compared in the methods that have both. The methods disagree on it if two put it in opposite orders, each by more than any stated margin, and it's otherwise too close to tell if one is within that margin. Signs are counted likewise. A percentage is null where the mean size is within the margin. Agreement between methods doesn't show that they're right.", "quantities": [{"quantity": "the free-energy barrier at 25 °C, in kJ/mol, as the largest rise from the separate reactants, their complex or an intermediate", "methods_and_checks": ["Each cluster is a free molecule, whose name gives the bond that breaks after a dash, or as atoms 1 and 2 of its SMILES, and one step's rate isn't a film's etch rate. The functionals' values are def2-TZVPD single points by PySCF 2.15.1, in SMD water unless another continuum is named, on B3LYP-D4's structures, which a learned potential proposed, and with B3LYP-D4's vibrations. Any CCSD(T) is Psi4 1.11's DLPNO, with MP2's correction to the basis limit and ωB97M-V's solvation. The separate reactants are the cluster alone, and the etchant with its waters, each at 1 mol/L but for water, which is pure. Every method's barrier is along the path whose top is the lowest found by ωB97M-V, though it may start from a minimum beside that path, and every method's highest free energy is on that same path, which needn't be the lowest by the other methods. These calculations missed their check against measurements. ωB97M-V's barriers are 13 kJ/mol (17%) off on average for molecules in water, and order 49 of 53 clearly different pairs rightly, but its differences are about as far off as the measured ones are large. Against films' etch rates it's 27 kJ/mol (30%) off for Si, Ge and their compounds, and 44 (54%) too low for metals' oxides. It orders only 24 of 35 clear pairs of films rightly, and wrongly makes nitride faster than silica in dilute HF, and Ge slower than Si in H₂O₂.", "In our oxidations by peroxides, ωB97M-V is on average 14 kJ/mol (about 12% of the barrier) above CCSD(T) at 100 highest saddles whose O–O is over 1.7 Å, by up to 49, but on average level with it at 292 shorter ones. So a barrier with a long O–O is probably too high, and its choice between two mechanisms with unlike O–O lengths is unreliable.", "The products' complex is the lowest oxidised form that was found, which may lie further steps beyond the last saddle.", "The etchant's parts start together, and the cost of bringing them together from a dilute bath is left out."], "members": [{"member": "SiH₃–H", "note": "Oxidation in several steps. Its zero leaves out the coming together of NH₃ and H₂O₂ from a dilute bath, whose free energy is +3 kJ/mol by ωB97M-V at 1 mol/L, from three waters round each.", "ωB97M-V": 112.0, "PBE0-D3(BJ)": 96.1, "r²SCAN-D4": 65.0, "LC-ωPBE-D3(BJ)": 130.5, "CCSD(T)": 105.8, "ωB97M-V in C-PCM": 114.5}, {"member": "Si(OH)₃–H", "note": "Oxidation in several steps. Its zero leaves out the coming together of NH₃ and H₂O₂ from a dilute bath, whose free energy is +3 kJ/mol by ωB97M-V at 1 mol/L, from three waters round each.", "ωB97M-V": 85.9, "PBE0-D3(BJ)": 68.0, "r²SCAN-D4": 39.8, "LC-ωPBE-D3(BJ)": 107.1, "CCSD(T)": 76.7, "ωB97M-V in C-PCM": 86.6}], "agreement": {"margin": 4.0, "all methods": {"on_each_member's_sign": {"agree": 2, "disagree": 0}, "on_each_pair's_order": {"agree": 1, "disagree": 0}}, "PBE0-D3(BJ) against ωB97M-V": {"on_each_member's_sign": {"agree": 2, "disagree": 0}, "on_each_pair's_order": {"agree": 1, "disagree": 0}, "mean_difference": -16.9, "mean_absolute_difference_as_percent_of_the_mean_size": 17.1, "mean_absolute_difference_in_changes_between_members_as_percent_of_their_mean_size": 7.7}, "r²SCAN-D4 against ωB97M-V": {"on_each_member's_sign": {"agree": 2, "disagree": 0}, "on_each_pair's_order": {"agree": 1, "disagree": 0}, "mean_difference": -46.6, "mean_absolute_difference_as_percent_of_the_mean_size": 47.0, "mean_absolute_difference_in_changes_between_members_as_percent_of_their_mean_size": 3.4}, "LC-ωPBE-D3(BJ) against ωB97M-V": {"on_each_member's_sign": {"agree": 2, "disagree": 0}, "on_each_pair's_order": {"agree": 1, "disagree": 0}, "mean_difference": 19.8, "mean_absolute_difference_as_percent_of_the_mean_size": 20.1, "mean_absolute_difference_in_changes_between_members_as_percent_of_their_mean_size": 10.3}, "CCSD(T) against ωB97M-V": {"on_each_member's_sign": {"agree": 2, "disagree": 0}, "on_each_pair's_order": {"agree": 1, "disagree": 0}, "mean_difference": -7.7, "mean_absolute_difference_as_percent_of_the_mean_size": 7.8, "mean_absolute_difference_in_changes_between_members_as_percent_of_their_mean_size": 11.5}, "ωB97M-V in C-PCM against ωB97M-V": {"on_each_member's_sign": {"agree": 2, "disagree": 0}, "on_each_pair's_order": {"agree": 1, "disagree": 0}, "mean_difference": 1.6, "mean_absolute_difference_as_percent_of_the_mean_size": 1.6, "mean_absolute_difference_in_changes_between_members_as_percent_of_their_mean_size": 6.9}}}, {"quantity": "the path's highest free energy above the separate reactants at 25 °C, in kJ/mol", "methods_and_checks": ["Each cluster is a free molecule, whose name gives the bond that breaks after a dash, or as atoms 1 and 2 of its SMILES, and one step's rate isn't a film's etch rate. The functionals' values are def2-TZVPD single points by PySCF 2.15.1, in SMD water unless another continuum is named, on B3LYP-D4's structures, which a learned potential proposed, and with B3LYP-D4's vibrations. Any CCSD(T) is Psi4 1.11's DLPNO, with MP2's correction to the basis limit and ωB97M-V's solvation. The separate reactants are the cluster alone, and the etchant with its waters, each at 1 mol/L but for water, which is pure. Every method's barrier is along the path whose top is the lowest found by ωB97M-V, though it may start from a minimum beside that path, and every method's highest free energy is on that same path, which needn't be the lowest by the other methods. These calculations missed their check against measurements. ωB97M-V's barriers are 13 kJ/mol (17%) off on average for molecules in water, and order 49 of 53 clearly different pairs rightly, but its differences are about as far off as the measured ones are large. Against films' etch rates it's 27 kJ/mol (30%) off for Si, Ge and their compounds, and 44 (54%) too low for metals' oxides. It orders only 24 of 35 clear pairs of films rightly, and wrongly makes nitride faster than silica in dilute HF, and Ge slower than Si in H₂O₂.", "In our oxidations by peroxides, ωB97M-V is on average 14 kJ/mol (about 12% of the barrier) above CCSD(T) at 100 highest saddles whose O–O is over 1.7 Å, by up to 49, but on average level with it at 292 shorter ones. So a barrier with a long O–O is probably too high, and its choice between two mechanisms with unlike O–O lengths is unreliable.", "The products' complex is the lowest oxidised form that was found, which may lie further steps beyond the last saddle.", "The etchant's parts start together, and the cost of bringing them together from a dilute bath is left out."], "members": [{"member": "SiH₃–H", "ωB97M-V": 112.0, "PBE0-D3(BJ)": 96.1, "r²SCAN-D4": 65.0, "LC-ωPBE-D3(BJ)": 130.5, "CCSD(T)": 105.8, "ωB97M-V in C-PCM": 114.5}, {"member": "Si(OH)₃–H", "ωB97M-V": 85.9, "PBE0-D3(BJ)": 68.0, "r²SCAN-D4": 39.8, "LC-ωPBE-D3(BJ)": 107.1, "CCSD(T)": 76.7, "ωB97M-V in C-PCM": 86.6}], "agreement": {"margin": 4.0, "all methods": {"on_each_member's_sign": {"agree": 2, "disagree": 0}, "on_each_pair's_order": {"agree": 1, "disagree": 0}}, "PBE0-D3(BJ) against ωB97M-V": {"on_each_member's_sign": {"agree": 2, "disagree": 0}, "on_each_pair's_order": {"agree": 1, "disagree": 0}, "mean_difference": -16.9, "mean_absolute_difference_as_percent_of_the_mean_size": 17.1, "mean_absolute_difference_in_changes_between_members_as_percent_of_their_mean_size": 7.7}, "r²SCAN-D4 against ωB97M-V": {"on_each_member's_sign": {"agree": 2, "disagree": 0}, "on_each_pair's_order": {"agree": 1, "disagree": 0}, "mean_difference": -46.6, "mean_absolute_difference_as_percent_of_the_mean_size": 47.0, "mean_absolute_difference_in_changes_between_members_as_percent_of_their_mean_size": 3.4}, "LC-ωPBE-D3(BJ) against ωB97M-V": {"on_each_member's_sign": {"agree": 2, "disagree": 0}, "on_each_pair's_order": {"agree": 1, "disagree": 0}, "mean_difference": 19.8, "mean_absolute_difference_as_percent_of_the_mean_size": 20.1, "mean_absolute_difference_in_changes_between_members_as_percent_of_their_mean_size": 10.3}, "CCSD(T) against ωB97M-V": {"on_each_member's_sign": {"agree": 2, "disagree": 0}, "on_each_pair's_order": {"agree": 1, "disagree": 0}, "mean_difference": -7.7, "mean_absolute_difference_as_percent_of_the_mean_size": 7.8, "mean_absolute_difference_in_changes_between_members_as_percent_of_their_mean_size": 11.5}, "ωB97M-V in C-PCM against ωB97M-V": {"on_each_member's_sign": {"agree": 2, "disagree": 0}, "on_each_pair's_order": {"agree": 1, "disagree": 0}, "mean_difference": 1.6, "mean_absolute_difference_as_percent_of_the_mean_size": 1.6, "mean_absolute_difference_in_changes_between_members_as_percent_of_their_mean_size": 6.9}}}]}